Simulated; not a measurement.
{"series": "Local modes of Ga_As–N_As in zinc-blende GaAs, by charge", "what_changes": "the charge", "about": "These values are gathered from the members' own records, and the series may have further members that aren't given here. A pair of members is compared in the methods that have both. The methods disagree on it if two put it in opposite orders, each by more than any stated margin, and it's otherwise too close to tell if one is within that margin. Signs are counted likewise. A percentage is null where the mean size is within the margin. Agreement between methods doesn't show that they're right.", "quantities": [{"quantity": "the harmonic wavenumber of the highest local vibrational mode of the defect's light atoms and their neighbours, in cm⁻¹", "methods_and_checks": ["Plane-wave PAW DFT in VASP, by finite displacements, in cells of 64 to 224 sites. Each method relaxes the defect itself, on one fixed lattice. A mode counts as local only outside the host's phonon bands, so a defect with none may still vibrate faster than one whose mode lies in a gap between them. Another method's value is for the mode that is highest in r²SCAN, though it may not be that method's own highest. It's r²SCAN's value times their ratio, which may be from a smaller cell or fewer k-points. A small v is a vacancy. For modes of heavier atoms, r²SCAN passed a check against 45 measured lines in semiconductors, with none in an oxide. It found no mode for one. Its harmonic values of the rest were 2.0% off on average and 9% at worst, and its changes between defects in one host were 8% off, with the right sign in 269 of the 270 that were over 3%. HSE06 was about 2% off, and PBEsol and RPBE 3 to 4% too low."], "members": [{"member": "-2", "note": "In r²SCAN it lies 69% above the host's phonon bands. The light atom with the largest share is N (94%), which is nearest to Ga at 2.04 Å and Ga at 2.07 Å.", "r²SCAN": 482.0, "HSE06": 487.0, "PBEsol": 469.0, "RPBE": 474.0}, {"member": "-1", "note": "In r²SCAN it lies 68% above the host's phonon bands. The light atom with the largest share is N (94%), which is nearest to Ga at 2.05 Å and Ga at 2.08 Å. A small gap between its levels may soften it.", "r²SCAN": 480.0, "HSE06": 489.0, "PBEsol": 471.0, "RPBE": 478.0}, {"member": "0", "note": "In r²SCAN it lies 68% above the host's phonon bands. The light atom with the largest share is N (94%), which is nearest to Ga at 2.05 Å and Ga at 2.06 Å. Its spin is undecided. A small gap between its levels may soften it.", "r²SCAN": 478.0, "HSE06": 491.0, "PBEsol": 481.0, "RPBE": 483.0}], "agreement": {"margin": 10.0, "all methods": {"on_each_member's_sign": {"agree": 3, "disagree": 0}, "on_each_pair's_order": {"agree": 0, "disagree": 0, "too_close_to_tell": 3}}, "HSE06 against r²SCAN": {"on_each_member's_sign": {"agree": 3, "disagree": 0}, "on_each_pair's_order": {"agree": 0, "disagree": 0, "too_close_to_tell": 3}, "mean_difference": 9.0, "mean_absolute_difference_as_percent_of_the_mean_size": 1.9, "mean_absolute_difference_in_changes_between_members_as_percent_of_their_mean_size": null}, "PBEsol against r²SCAN": {"on_each_member's_sign": {"agree": 3, "disagree": 0}, "on_each_pair's_order": {"agree": 0, "disagree": 0, "too_close_to_tell": 3}, "mean_difference": -6.33, "mean_absolute_difference_as_percent_of_the_mean_size": 1.7, "mean_absolute_difference_in_changes_between_members_as_percent_of_their_mean_size": null}, "RPBE against r²SCAN": {"on_each_member's_sign": {"agree": 3, "disagree": 0}, "on_each_pair's_order": {"agree": 0, "disagree": 0, "too_close_to_tell": 3}, "mean_difference": -1.67, "mean_absolute_difference_as_percent_of_the_mean_size": 1.0, "mean_absolute_difference_in_changes_between_members_as_percent_of_their_mean_size": null}}}]}